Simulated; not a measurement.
{"formula": "La4BiCl5", "space_group": "C2/m", "property": "magnetic ground state among collinear orders", "method": {"name": "r²SCAN+rVV10", "program": "dft", "known_error": "On oxides and halides that come out as metals without a U in our tests, it told rightly whether a magnet has a net moment or is an antiferromagnet in 25 of 44, and gave moments to 32 of 38 that have no magnetic order. Its competing phases and elements may have used any of our builds. Put on one zero, their energies agreed within 0.13 meV per atom in nine of ten, but about one magnetic run in fifty ended in another state."}, "notes": ["The moments are spins alone, and a site's is that within a sphere whose radius is about 0.4 of its atom's shortest bond.", "A label such as La1 counts that element's sites, in the structure's order.", "The values with spin–orbit coupling rest on a further run, with no atom moved and the spins started along c. All the others leave it out.", "Without a U, r²SCAN+rVV10 can turn an insulating oxide or halide with moments into a metal.", "r²SCAN+rVV10 can give a metal moments that are too large, or that the real one lacks, and can choose the wrong order."], "caution": "Some of these results are doubtful; see the notes after them.", "values": {"magnetic_order": "antiferromagnetic", "kind_of_order_is_decided_in_this_method": false, "net_moment_μB_per_formula_unit": 0.0, "site_moments_μB": {"La1": [0.21, -0.21], "La2": [0.04, -0.04]}, "with_spin_orbit": {"sizes_of_spin_moments_μB": {"La": {"from": 0.03, "to": 0.21}}}, "without_it_on_the_same_k_points": {"sizes_of_spin_moments_μB": {"La": {"from": 0.03, "to": 0.21}}}, "list_of_orders": [{"order": "the ground state's order (spins opposed in none of the La1–La1 pairs at 6.40 Å, none at 6.96 Å and all at 7.18 Å)", "energy_meV_per_magnetic_atom": 0.0}, {"order": "parallel spins", "energy_meV_per_magnetic_atom": 0}, {"order": "spins opposed in all of the La1–La1 pairs at 6.96 Å and all at 7.18 Å (0.2 μB on only half of the La)", "energy_meV_per_magnetic_atom": 9.3}, {"order": "spins opposed in all of the La1–La1 pairs at 6.40 Å, all at 6.96 Å and all at 7.18 Å (0.2 μB on only half of the La)", "energy_meV_per_magnetic_atom": 11.8}]}, "structure": {"cell": {"a": 18.303, "b": 4.153, "c": 8.612, "beta": 110.88}, "sites": [["La", "4i", 0.184, 0, 0.073], ["La", "4i", 0.5298, 0, 0.2923], ["Bi", "2a", 0, 0, 0], ["Cl", "2c", 0, 0, 0.5], ["Cl", "4i", 0.357, 0, 0.2076], ["Cl", "4i", 0.3066, 0, 0.6739]], "relaxed_in": "r²SCAN+rVV10", "starting_structure": "a guess, made by putting other elements into a known structure and scaling its cell"}, "ground_state": {"method": "r²SCAN+rVV10", "program": "dft", "energy_above_hull_meV_per_atom": 138}, "notes_on_the_results": {"notes": ["By their coarse meshes of k-points, the list's energies can be several meV off.", "The crystal's relaxation moved far from the starting structure.", "The magnetic order is undecided, since the lowest states are too close to rank with confidence. One of them has a net moment of 0.9 μB per formula unit, and the values are for another. Spins are parallel out to 6.96 Å, and opposed in all of the La1–La1 pairs at 7.18 Å and in none at 7.63 Å. The spins form (001) layers 1.2 to 6.9 Å apart, two up and two down.", "This is the lowest state found from 19 collinear starts. The list's distances and energies, per magnetic atom, are from rougher runs with fewer k-points, on the structure relaxed from parallel spins. With the full k-points, and relaxed only where that promised a gain, this state lies 0.7 meV per magnetic atom below parallel spins. Relaxing this order promised next to no gain, so its structure is the one to which the parallel start relaxed. The list leaves out further states, from +15.3 up. The atoms that count as magnetic here are half of the La."]}}